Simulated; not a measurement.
{"property": "how strain changes a hop's barrier", "host": "bixbyite Y2O3", "formula": "Y2O3", "defect": "an interstitial Mo", "symbol": "Mo_i", "charges": [2], "method": "Plane-wave PAW DFT, as the runs below name it.", "no_result": "The saddle search stopped at step 7 on a point that it couldn't confirm as either a saddle or a minimum.", "run_times": ["r²SCAN relaxation and search for lower states of the perfect supercell, in the DFT code (160 atoms): 117 s on 16 vCPUs (AMD EPYC).", "r²SCAN relaxation and search for lower states, in the DFT code (161 atoms): 661 s on 16 vCPUs (AMD EPYC 9755).", "r²SCAN relaxations and searches for lower states under strain of the perfect supercell, in the DFT code, 5 runs (160 atoms): 238 to 466 s each on 16 vCPUs (AMD EPYC).", "r²SCAN relaxations and searches for lower states under strain, in the DFT code (161 atoms): 3,650 s on 16 vCPUs (Intel Xeon 6975P-C).", "r²SCAN saddle search and search for lower states, in the DFT code, 2 runs: 3,736 to 4,456 s each on 16 vCPUs (AMD EPYC 9755)."]}